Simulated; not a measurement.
{"subject": "Diffusion of C as an interstitial along the coincidence interface of IrAl(110) with O-terminated α-quartz SiO2(0001)", "series": ["Interstitials diffusing along the coincidence interface of IrAl(110) with O-terminated α-quartz SiO2(0001), in which the moving element changes", "Diffusion of C as an interstitial along interfaces of IrAl (CsCl type), in which the liner or cap changes"], "method": "Plane-wave PAW r²SCAN, at a cutoff of 570 eV, with no spin–orbit coupling, zero-point energy, tunnelling or entropy. The periodic cell has 228 sites and one defect, 8.5 Å from its images. Its size is fixed, as are the atoms at its second interface, 12.9 Å away through the IrAl and 11.5 Å on the other side. The perfect crystal's cell has 128 sites, and meshes that are about as dense. The perfect crystal's lowest form, and another that our calculation of its segregation found, were also relaxed in r²SCAN in a cell of 432 sites, where that method puts the other one lower. That changes its lowest energy by -0.18 eV in r²SCAN, and the segregation energies count from there. PBEsol and RPBE take r²SCAN's change. The perfect crystal's barriers are still the smaller cell's. A learned potential proposed the defect's forms and the hops between them, some of several atoms at once, from 4.5 Å into the IrAl, where heights are negative, to 1.0 Å beyond the interface. The guest wasn't tried on the sites of the SiO2 or inside that, where it may lie lower. An optimiser of ours then relaxed on r²SCAN's forces the forms that might be lowest, and the forms and saddles of the lowest routes, aiming at 0.03 eV/Å, on 3 k-points and with a Gaussian smearing of 0.25 eV. Those runs had no spin. For some lesser hop it found only a path that stays under the route's top, and no saddle. Hops in which atoms pass from site to site in a ring round the cell, or that take an antisite about half its width from the rest of the defect, were left out. Each relaxed hop was traced from end to end, in steps that move no atom by more than about 1 Å, so a short one may have no points but its ends and its top. No frequencies were calculated. Each energy is a single point on 19 k-points, with a search for lower electronic states, extrapolated from a smearing of 0.15 eV. There the program solves a few k-points and interpolates to the rest, and the search's trials take a coarser mesh. The other methods are such single points on r²SCAN's deciding structures, on 19 k-points, scaled to their own volume of IrAl: PBEsol (510 eV, lengths × 0.9984) and RPBE (510 eV, lengths × 1.0128). Lengths, charges and moments are r²SCAN's. A route is a chain of hops that carries C on without end, at least partly along the named direction, and its migration barrier is its highest point over that defect's lowest form. Each migration barrier counts from the lowest state in its own cell, so where the interface binds the mover it can have a higher one than the crystal and still carry more.", "known_errors": "In random cases without a gap, a second search, twice as hard and on another potential, changed the easiest direction's value by 0.03 eV on average (2% of the mean value), and by over 0.1 eV in 4 of 32, and the other direction's by 0.02 eV on average (1% of the mean value), and by over 0.1 eV in 3 of 32. In tests, mostly of metals' grain boundaries, a new search in a cell of about twice the area changed the easiest direction's value by 0.15 eV on average (8% of the mean value), and by over 0.1 eV in 7 of 12, and the other direction's by 0.13 eV on average (6% of the mean value), and by over 0.1 eV in 3 of 11. One ordered boundary or interface at 0 K isn't a real one, which is more disordered and has many routes. Perfect IrAl is barely stable against vacancies, and in r²SCAN slightly unstable. ", "lab_check": "This sort missed its lab check, of activation energies along wires' interfaces. Differences between liners or caps were off by 0.39 eV, or 128% of their measured size. Real liners and caps are often amorphous, and ours are crystals.", "clean_interface": {"method": "r²SCAN", "surface_cells_of_wire_and_partner": [10, 6], "angle_between_their_shortest_lattice_vectors_deg": 0.0, "wire_strain_percent": 0, "partner_principal_strains_percent": [1.4, -0.6], "wire_thickness_A": 12.9, "partner_thickness_A": 11.5, "wire_atoms_in_a_full_layer": 20, "wire_atoms_added_at_the_interface": 6, "wires_outer_layers": [{"atoms": 6, "spacing_from_the_partners_first_layer_A": 0.51}, {"atoms": 20, "spacing_from_the_partners_first_layer_A": 2.4}], "pairs_across_the_interface": {"Al-O": {"shortest_A": 1.7, "within_2.24_A": {"pairs_per_nm2": 14.2, "mean_A": 1.84}}, "Al-Si": {"shortest_A": 3.0}, "Ir-O": {"shortest_A": 3.05}, "Ir-Si": {"shortest_A": 4.02}}, "work_of_parting_one_layer_within_the_wire_J_m2": 3.75, "partner": "Every layer of it has distorted, by 0.19 to 1.0 Å.", "found_by": "learned potentials' searches over translations and the number of the wire's formula units, with the lowest forms relaxed in r²SCAN. The orientation and termination were chosen, and the interface was kept sharp.", "antisites": "The clean interface already has Ir on sites of the crystal's Al (1.3 to 1.4 Å from the plane). Sites here are named by their atoms in the clean cell. So a guest or vacancy in such an atom's place is really on the other sublattice, and its binding includes that antisite's removal, while the other element in its place restores the crystal's order."}, "in_the_perfect_crystal": [{"defect": "C as an interstitial", "searched": {"PET-MAD": {"starts": 23, "forms": 2, "paths": 17}, "r²SCAN": {"forms": 2, "paths": 1}}, "forms": [{"form": "A", "C": {"neighbours_A": {"Al": [1.84, 1.84], "Ir": [2.17, 2.17, 2.18, 2.18]}, "next_atom_beyond_those_A": 3.31, "Voronoi_volume_A3": 8.7, "Bader_charge_e": -1.79}, "over_the_lowest_form_eV": {"r²SCAN": 0.0}}, {"form": "B", "C": {"neighbours_A": {"Ir": [1.88, 1.88], "Al": [2.1, 2.1, 2.1, 2.11]}, "next_atom_beyond_those_A": 3.34, "Voronoi_volume_A3": 8.3, "Bader_charge_e": -1.98}, "over_the_lowest_form_eV": {"r²SCAN": 0.11}}], "main_hops": [{"hop": 1, "between_forms": ["A", "B"], "atoms_that_move_A": [["C", 1.49]], "C_at_the_top": {"neighbours_A": {"Al": [1.88, 1.99], "Ir": [1.92, 1.93]}, "next_atom_beyond_those_A": 2.39, "Voronoi_volume_A3": 8.9, "Bader_charge_e": -1.73}, "top_over_its_two_ends_eV": {"r²SCAN": [0.23, 0.12]}, "top_over_the_lowest_form_eV": {"r²SCAN": 0.23}}], "lowest_route_in_any_direction": {"hops_in_a_repeat": 2, "repeat_A": 2.99, "highest_hop": 1, "migration_barrier_eV": {"r²SCAN": 0.23, "PBEsol": 0.22, "RPBE": 0.15}}}], "at_the_interface": [{"defect": "C as an interstitial", "searched": {"PET-MAD": {"starts": 224, "forms": 71, "paths": 366}, "r²SCAN": {"forms": 19, "paths": 18, "further_tops_looked_at": 7}}, "forms": [{"form": "A", "C": {"height_A": -0.4, "neighbours_A": {"Ir": [1.83, 1.99, 2.0]}, "next_atom_beyond_those_A": 2.81, "Voronoi_volume_A3": 15.3, "Bader_charge_e": -0.47}, "over_the_lowest_form_eV": {"r²SCAN": 0.0}}, {"form": "B", "C": {"height_A": -1.13, "neighbours_A": {"Ir": [1.9, 1.9, 1.91], "Al": [2.27, 2.46]}, "next_atom_beyond_those_A": 3.3, "Voronoi_volume_A3": 13.0, "Bader_charge_e": -0.88}, "over_the_lowest_form_eV": {"r²SCAN": 0.1}}, {"form": "C", "C": {"height_A": -1.49, "neighbours_A": {"Ir": [1.91, 1.92, 2.24], "Al": [2.18, 2.19]}, "next_atom_beyond_those_A": 3.06, "Voronoi_volume_A3": 11.4, "Bader_charge_e": -1.22, "moment_muB": 0.0}, "over_the_lowest_form_eV": {"r²SCAN": 0.37}}, {"form": "D", "C": {"height_A": -1.68, "neighbours_A": {"Ir": [1.88, 2.02, 2.08, 2.09], "Al": [2.19]}, "next_atom_beyond_those_A": 3.18, "Voronoi_volume_A3": 10.9, "Bader_charge_e": -0.9, "moment_muB": -0.0}, "over_the_lowest_form_eV": {"r²SCAN": 0.76}}, {"form": "E", "C": {"height_A": -1.39, "neighbours_A": {"Ir": [1.91, 2.0, 2.01, 2.31], "Al": [2.07]}, "next_atom_beyond_those_A": 2.95, "Voronoi_volume_A3": 10.9, "Bader_charge_e": -0.99}, "over_the_lowest_form_eV": {"r²SCAN": 0.77}}, {"form": "F", "C": {"height_A": -0.41, "neighbours_A": {"Ir": [1.91, 2.03, 2.04], "Al": [1.93]}, "next_atom_beyond_those_A": 2.7, "Voronoi_volume_A3": 11.5, "Bader_charge_e": -1.0, "moment_muB": 0.0}, "atoms_between_sites": ["Al", "C"], "host_atoms_well_off_their_sites": 1, "over_the_lowest_form_eV": {"r²SCAN": 1.14}}, {"form": "G", "C": {"height_A": -1.5, "neighbours_A": {"Al": [2.02, 2.02], "Ir": [2.03, 2.05, 2.26]}, "next_atom_beyond_those_A": 2.86, "Voronoi_volume_A3": 11.7, "Bader_charge_e": -1.45, "moment_muB": 0.04}, "over_the_lowest_form_eV": {"r²SCAN": 1.47}}, {"form": "H", "C": {"height_A": -1.17, "neighbours_A": {"Ir": [1.86, 1.91, 2.02], "Al": [2.3, 2.38, 2.4]}, "next_atom_beyond_those_A": 3.11, "Voronoi_volume_A3": 10.9, "Bader_charge_e": -1.08}, "over_the_lowest_form_eV": {"r²SCAN": 1.49}}, {"form": "I", "C": {"height_A": -1.3, "neighbours_A": {"Ir": [1.9, 1.9, 1.97], "Al": [2.24, 2.29, 2.32]}, "next_atom_beyond_those_A": 2.71, "Voronoi_volume_A3": 9.3, "Bader_charge_e": -1.2}, "over_the_lowest_form_eV": {"r²SCAN": 1.49}}, {"form": "J", "C": {"height_A": -1.3, "neighbours_A": {"Ir": [1.81, 1.85]}, "next_atom_beyond_those_A": 2.27, "Voronoi_volume_A3": 10.4, "Bader_charge_e": -1.29, "moment_muB": -0.0}, "atoms_between_sites": ["Al", "C"], "host_atoms_well_off_their_sites": 1, "over_the_lowest_form_eV": {"r²SCAN": 1.85}}, {"form": "K", "C": {"height_A": -2.18, "neighbours_A": {"Ir": [2.02, 2.11, 2.25, 2.26], "Al": [2.05, 2.08]}, "next_atom_beyond_those_A": 3.18, "Voronoi_volume_A3": 10.3, "Bader_charge_e": -1.34}, "over_the_lowest_form_eV": {"r²SCAN": 2.3}}, {"form": "L", "C": {"height_A": -2.05, "neighbours_A": {"Al": [1.95, 2.25], "Ir": [2.09, 2.11, 2.29, 2.31]}, "next_atom_beyond_those_A": 2.7, "Voronoi_volume_A3": 10.3, "Bader_charge_e": -1.25, "moment_muB": -0.0}, "over_the_lowest_form_eV": {"r²SCAN": 2.32}}, {"form": "M", "C": {"height_A": -2.09, "neighbours_A": {"Al": [1.97, 2.23], "Ir": [2.06, 2.13, 2.2, 2.35]}, "next_atom_beyond_those_A": 2.82, "Voronoi_volume_A3": 10.2, "Bader_charge_e": -1.23, "moment_muB": 0.0}, "over_the_lowest_form_eV": {"r²SCAN": 2.37}}], "main_hops": [{"hop": 1, "between_forms": ["F", "E"], "atoms_that_move_A": [["C", 2.46], ["Al", 0.81]], "C_at_the_top": {"height_A": -0.41, "neighbours_A": {"Ir": [1.85, 1.9], "Al": [1.95]}, "next_atom_beyond_those_A": 2.34, "Voronoi_volume_A3": 12.2, "Bader_charge_e": -1.14}, "top_over_its_two_ends_eV": {"r²SCAN": [0.98, 1.36]}, "top_over_the_lowest_form_eV": {"r²SCAN": 2.12}}, {"hop": 2, "between_forms": ["H", "C"], "atoms_that_move_A": [["C", 2.59]], "C_at_the_top": {"height_A": -1.9, "neighbours_A": {"Ir": [1.96, 2.15, 2.2], "Al": [2.03, 2.25]}, "next_atom_beyond_those_A": 2.71, "Voronoi_volume_A3": 11.5, "Bader_charge_e": -1.18}, "top_over_its_two_ends_eV": {"r²SCAN": [0.79, 1.91]}, "top_over_the_lowest_form_eV": {"r²SCAN": 2.28}}, {"hop": 3, "between_forms": ["I", "K"], "atoms_that_move_A": [["C", 1.66]], "C_at_the_top": {"height_A": -1.91, "neighbours_A": {"Ir": [1.91, 1.97], "Al": [2.05, 2.08]}, "next_atom_beyond_those_A": 2.57, "Voronoi_volume_A3": 10.7, "Bader_charge_e": -1.28, "moment_muB": 0.01}, "top_over_its_two_ends_eV": {"r²SCAN": [0.83, 0.02]}, "top_over_the_lowest_form_eV": {"r²SCAN": 2.32}}, {"hop": 4, "between_forms": ["C", "K"], "atoms_that_move_A": [["C", 1.78]], "C_at_the_top": {"height_A": -2.16, "neighbours_A": {"Al": [2.03, 2.33], "Ir": [2.04, 2.05, 2.2, 2.55]}, "next_atom_beyond_those_A": 2.82, "Voronoi_volume_A3": 10.7, "Bader_charge_e": -1.15}, "top_over_its_two_ends_eV": {"r²SCAN": [1.95, 0.03]}, "top_over_the_lowest_form_eV": {"r²SCAN": 2.32}}, {"hop": 5, "between_forms": ["L", "D"], "atoms_that_move_A": [["C", 1.84]], "C_at_the_top": {"height_A": -1.74, "neighbours_A": {"Ir": [1.93, 2.1], "Al": [1.93]}, "next_atom_beyond_those_A": 2.53, "Voronoi_volume_A3": 11.3, "Bader_charge_e": -1.05, "moment_muB": 0.0}, "top_over_its_two_ends_eV": {"r²SCAN": [0.22, 1.77]}, "top_over_the_lowest_form_eV": {"r²SCAN": 2.54}}, {"hop": 6, "between_forms": ["G", "M"], "atoms_that_move_A": [["C", 1.64], ["Al", 0.81]], "C_at_the_top": {"height_A": -1.87, "neighbours_A": {"Ir": [1.95, 2.1], "Al": [1.95]}, "next_atom_beyond_those_A": 2.34, "Voronoi_volume_A3": 10.7, "Bader_charge_e": -1.1, "moment_muB": 0.0}, "top_over_its_two_ends_eV": {"r²SCAN": [1.09, 0.2]}, "top_over_the_lowest_form_eV": {"r²SCAN": 2.57}}, {"hop": 7, "between_forms": ["G", "J"], "atoms_that_move_A": [["C", 2.74], ["Al", 1.16]], "C_at_the_top": {"height_A": -0.62, "neighbours_A": {"Ir": [1.91, 2.06], "Al": [1.93, 2.1]}, "next_atom_beyond_those_A": 2.8, "Voronoi_volume_A3": 14.0, "Bader_charge_e": -1.32, "moment_muB": 0.11}, "top_over_its_two_ends_eV": {"r²SCAN": [1.14, 0.76]}, "top_over_the_lowest_form_eV": {"r²SCAN": 2.61}}, {"hop": 8, "between_forms": ["J", "L"], "atoms_that_move_A": [["C", 1.62], ["Al", 1.11]], "C_at_the_top": {"height_A": -1.55, "neighbours_A": {"Ir": [1.91, 1.99], "Al": [1.96]}, "next_atom_beyond_those_A": 2.3, "Voronoi_volume_A3": 11.2, "Bader_charge_e": -1.17, "moment_muB": 0.0}, "top_over_its_two_ends_eV": {"r²SCAN": [0.86, 0.39]}, "top_over_the_lowest_form_eV": {"r²SCAN": 2.71}}], "lowest_route_along_[001]": {"hops_in_a_repeat": 13, "repeat_A": {"[001]": 14.97, "[1-10]": 8.47}, "highest_hop": 8, "migration_barrier_eV": {"r²SCAN": 2.71, "PBEsol": 2.59, "RPBE": 2.55}}, "lowest_route_along_[1-10]": {"hops_in_a_repeat": 7, "repeat_A": {"[001]": 0.0, "[1-10]": 8.47}, "highest_hop": 4, "migration_barrier_eV": {"r²SCAN": 2.32, "PBEsol": 2.27, "RPBE": 2.17}}}], "result": {"in the perfect crystal": {"migration_barrier_eV": {"r²SCAN": 0.23, "PBEsol": 0.22, "RPBE": 0.15}}, "along [001]": {"migration_barrier_eV": {"r²SCAN": 2.71, "PBEsol": 2.59, "RPBE": 2.55}}, "along [1-10]": {"migration_barrier_eV": {"r²SCAN": 2.32, "PBEsol": 2.27, "RPBE": 2.17}}, "segregation_energy_eV_negative_if_bound": {"r²SCAN": -4.98, "PBEsol": -4.61, "RPBE": -4.34}, "easiest_top_over_the_lowest_state_in_the_perfect_crystal_eV": {"r²SCAN": -2.65, "PBEsol": -2.35, "RPBE": -2.17}, "easiest_direction_less_the_perfect_crystal_eV": {"r²SCAN": 2.1, "PBEsol": 2.05, "RPBE": 2.02}, "agreement": "The methods agree on the sign. In r²SCAN, PBEsol and RPBE the migration barrier is higher along the interface. They span 0.08 eV, or 4% of the largest.", "with_the_segregation_energy_counted": {"about": "That difference plus the segregation energy is the change in the activation energy of the flux that this defect carries, while it's dilute and in equilibrium with the perfect crystal. A strongly bound one soon fills its sites, and then gains less. Another defect may carry more.", "easiest_direction_less_the_perfect_crystal_eV": {"r²SCAN": -2.88, "PBEsol": -2.57, "RPBE": -2.32}, "agreement": "The methods agree on the sign. In r²SCAN, PBEsol and RPBE that flux has a lower activation energy along the interface. They span 0.56 eV, or 19% of the largest."}, "log10_rates": {"about": "The common logarithm of (kT/h) exp(−E/kT), per second, with that migration barrier as E. The prefactor is assumed, and entropies and correlation are left out, so it may be off by a few powers of ten. It's for a defect that is already there.", "at_100_C": {"easiest direction": {"r²SCAN": -18.4, "PBEsol": -17.8, "RPBE": -16.4, "spread": 2.0}, "perfect crystal": {"r²SCAN": 9.8, "PBEsol": 9.9, "RPBE": 10.9, "spread": 1.1}}, "at_400_C": {"easiest direction": {"r²SCAN": -4.2, "PBEsol": -3.8, "RPBE": -3.1, "spread": 1.1}, "perfect crystal": {"r²SCAN": 11.4, "PBEsol": 11.5, "RPBE": 12.0, "spread": 0.6}}}}, "structures": {"of": "C as an interstitial, at the interface, relaxed in r²SCAN", "cell_A": [[0.0, 8.4671, 0.0], [-14.9678, 0.0, 0.0], [-0.5509, -0.9643, 24.3807]], "interface_at_z_A": 12.19, "symbols": "Ir Al Ir Al Ir Al Ir Al Ir Al Ir Al Ir Al Ir Al Ir Al Ir Al Si Si Si Si Si Si O O O O O O O O O O O O Ir Al Ir Al Ir Al Ir Al Ir Al Ir Al Ir Al Ir Al Ir Al Ir Al Ir Al Ir Al Ir Al Ir Al Ir Al Ir Al Ir Al Ir Al Ir Al Ir Al Ir Al Ir Al Ir Al Ir Al Ir Al Ir Al Ir Al Ir Al Ir Al Ir Al Ir Al Ir Al Ir Al Ir Al Ir Al Ir Al Ir Al Ir Al Ir Al Ir Al Ir Al Ir Al Ir Al Ir Al Ir Al Ir Al Ir Al Ir Al Ir Al Ir Al O O O O O O O O O O O O Si Si Si Si Si Si O O O O O O O O O O O O Si Si Si Si Si Si O O O O O O O O O O O O Si Si Si Si Si Si O O O O O O O O O O O O Si Si Si Si Si Si O O O O O O O O O O O O Ir Al Al Ir Al Ir C", "lowest_form_A": [[3.05, -0.23, 0.2], [4.18, -7.83, 24.22], [3.31, -4.6, 0.14], [4.09, -3.41, 24.14], [6.31, -0.38, 0.15], [7.1, -7.71, 24.37], [6.32, -4.42, 0.19], [7.38, -3.42, 23.81], [9.28, -0.2, 0.21], [10.08, -7.59, 23.8], [9.23, -4.55, 0.22], [10.66, -2.52, 0.08], [12.12, -0.31, 0.22], [13.04, -7.75, 24.34], [12.22, -4.42, 0.24], [12.87, -3.31, 23.64], [0.27, -0.23, 0.21], [0.79, -7.56, 23.6], [0.08, -4.5, 0.21], [1.73, -2.67, 0.03], [0.24, -2.73, 21.72], [5.24, -2.66, 21.55], [10.26, -2.48, 21.78], [2.75, -6.89, 21.5], [7.68, -6.74, 21.75], [12.79, -6.76, 21.79], [1.25, -2.55, 22.99], [6.49, -2.48, 22.59], [11.62, -2.32, 22.66], [3.7, -6.8, 22.83], [9.06, -6.65, 22.62], [14.03, -6.82, 22.89], [3.99, -3.16, 22.41], [9.15, -2.93, 22.92], [13.97, -3.56, 22.31], [6.5, -6.99, 22.83], [11.67, -7.21, 22.92], [1.38, -7.52, 21.98], [3.22, -6.8, 2.18], [4.73, -4.68, 2.14], [3.2, -2.57, 2.16], [4.7, -0.45, 2.08], [6.19, -6.8, 2.15], [7.7, -4.67, 2.17], [6.19, -2.55, 2.18], [7.7, -0.46, 2.17], [9.19, -6.78, 2.21], [10.7, -4.69, 2.19], [9.18, -2.55, 2.19], [10.69, -0.43, 2.22], [12.18, -6.79, 2.19], [13.67, -4.65, 2.23], [12.2, -2.53, 2.23], [13.7, -0.45, 2.14], [0.2, -6.76, 2.2], [1.73, -4.7, 2.09], [0.22, -2.56, 2.19], [1.69, -0.43, 2.21], [3.2, -4.66, 4.28], [4.71, -2.55, 4.24], [3.21, -0.46, 4.28], [4.68, -6.79, 4.23], [6.2, -4.69, 4.28], [7.68, -2.55, 4.25], [6.18, -0.43, 4.28], [7.7, -6.79, 4.24], [9.19, -4.67, 4.3], [10.69, -2.54, 4.26], [9.19, -0.44, 4.3], [10.69, -6.78, 4.26], [12.18, -4.67, 4.31], [13.7, -2.54, 4.28], [12.2, -0.44, 4.32], [13.68, -6.78, 4.25], [0.22, -4.67, 4.31], [1.7, -2.56, 4.24], [0.2, -0.43, 4.31], [1.71, -6.78, 4.25], [3.19, -2.56, 6.37], [4.68, -0.44, 6.4], [3.2, -6.79, 6.35], [4.7, -4.67, 6.4], [6.2, -2.56, 6.35], [7.69, -0.44, 6.4], [6.19, -6.79, 6.35], [7.71, -4.67, 6.41], [9.19, -2.55, 6.36], [10.7, -0.44, 6.42], [9.19, -6.8, 6.36], [10.67, -4.67, 6.41], [12.19, -2.56, 6.37], [13.68, -0.43, 6.46], [12.18, -6.79, 6.36], [13.69, -4.67, 6.42], [0.21, -2.55, 6.39], [1.7, -0.44, 6.43], [0.21, -6.79, 6.38], [1.7, -4.67, 6.43], [3.19, -0.43, 8.49], [4.69, -6.8, 8.48], [3.23, -4.68, 8.46], [4.72, -2.54, 8.46], [6.18, -0.43, 8.43], [7.69, -6.77, 8.47], [6.21, -4.67, 8.44], [7.71, -2.57, 8.52], [9.17, -0.44, 8.46], [10.71, -6.79, 8.51], [9.22, -4.67, 8.47], [10.69, -2.54, 8.5], [12.18, -0.43, 8.48], [13.64, -6.8, 8.54], [12.16, -4.66, 8.43], [13.66, -2.53, 8.54], [0.24, -0.42, 8.51], [1.71, -6.76, 8.48], [0.17, -4.67, 8.5], [1.66, -2.57, 8.54], [3.16, -6.64, 10.6], [4.76, -4.62, 10.64], [3.22, -2.64, 10.46], [4.65, -0.58, 11.11], [6.15, -6.79, 10.49], [10.39, -6.65, 12.61], [6.23, -2.53, 10.52], [7.65, -8.85, 10.61], [9.21, -6.81, 10.48], [7.74, -4.84, 11.15], [9.19, -2.59, 10.56], [10.46, -0.55, 11.33], [12.13, -6.98, 10.64], [13.84, -6.2, 12.9], [12.14, -2.35, 10.58], [13.82, -8.85, 11.34], [0.28, -6.68, 10.57], [1.62, -4.6, 11.17], [0.12, -2.57, 10.58], [2.19, -2.42, 12.66], [1.8, -4.18, 13.01], [7.46, -4.31, 13.02], [12.7, -4.78, 13.84], [4.61, -8.52, 13.0], [10.12, -8.45, 13.11], [13.85, -8.15, 13.11], [2.91, -1.82, 14.08], [8.11, -1.59, 13.86], [12.91, -1.96, 13.96], [5.52, -5.9, 13.98], [10.43, -6.01, 14.2], [0.16, -5.97, 14.06], [3.88, -0.59, 14.4], [9.14, -8.95, 14.36], [13.59, -0.6, 14.48], [6.58, -4.76, 14.36], [11.45, -4.99, 14.88], [1.19, -4.83, 14.43], [0.47, -3.55, 15.1], [5.82, -3.44, 14.89], [10.71, -3.59, 15.18], [3.07, -7.8, 15.0], [8.29, -7.7, 14.91], [12.72, -8.03, 15.37], [5.05, -1.0, 15.43], [10.06, -1.06, 15.56], [-0.09, -1.02, 15.4], [7.62, -5.24, 15.5], [12.13, -5.56, 16.22], [2.37, -5.34, 15.42], [0.39, -2.37, 16.19], [5.52, -2.4, 16.1], [10.48, -2.43, 16.29], [2.9, -6.69, 16.16], [8.06, -6.66, 16.12], [12.74, -7.01, 16.62], [1.83, -2.13, 16.87], [6.86, -2.16, 16.95], [11.85, -2.16, 17.08], [4.33, -6.44, 16.87], [9.42, -6.46, 16.98], [14.24, -6.77, 17.14], [4.34, -2.97, 17.05], [9.36, -2.88, 17.36], [14.33, -2.85, 17.35], [6.88, -7.2, 17.08], [11.76, -7.55, 17.77], [1.85, -7.2, 17.28], [2.97, -2.71, 17.86], [7.91, -2.74, 18.03], [12.94, -2.66, 18.14], [5.48, -7.02, 17.86], [10.31, -6.99, 18.21], [0.5, -7.02, 18.14], [2.53, -4.12, 18.52], [7.46, -4.2, 18.56], [12.45, -4.02, 18.87], [5.09, -8.46, 18.47], [9.56, -8.24, 18.88], [0.18, -8.35, 19.01], [3.16, -1.64, 19.05], [7.95, -1.76, 19.33], [13.09, -1.54, 19.27], [5.65, -5.99, 19.09], [10.5, -5.79, 19.27], [0.62, -5.77, 19.16], [4.17, -9.01, 19.68], [8.74, -9.01, 20.01], [14.06, -8.97, 20.03], [6.53, -4.81, 19.73], [11.46, -4.69, 19.95], [1.67, -4.7, 19.76], [0.87, -3.48, 20.44], [5.57, -3.69, 20.35], [10.48, -3.59, 20.64], [3.37, -7.78, 20.3], [7.73, -8.0, 20.73], [13.08, -7.83, 20.65], [5.03, -1.22, 20.86], [9.8, -1.09, 21.12], [-0.18, -1.25, 21.25], [7.48, -5.38, 20.92], [12.34, -5.39, 21.11], [2.59, -5.4, 20.87], [13.5, -4.67, 10.9], [5.12, -6.85, 12.63], [7.71, -2.58, 12.54], [1.72, -8.98, 10.99], [12.8, -3.28, 12.83], [10.85, -4.65, 10.93], [1.73, -7.34, 11.79]], "top_of_the_easiest_route_A": [[3.05, -0.23, 0.2], [4.18, -7.83, 24.22], [3.31, -4.6, 0.14], [4.09, -3.41, 24.14], [6.31, -0.38, 0.15], [7.1, -7.71, 24.37], [6.32, -4.42, 0.19], [7.38, -3.42, 23.81], [9.28, -0.2, 0.21], [10.08, -7.59, 23.8], [9.23, -4.55, 0.22], [10.66, -2.52, 0.08], [12.12, -0.31, 0.22], [13.04, -7.75, 24.34], [12.22, -4.42, 0.24], [12.87, -3.31, 23.64], [0.27, -0.23, 0.21], [0.79, -7.56, 23.6], [0.08, -4.5, 0.21], [1.73, -2.67, 0.03], [0.24, -2.73, 21.72], [5.24, -2.66, 21.55], [10.26, -2.48, 21.78], [2.75, -6.89, 21.5], [7.68, -6.74, 21.75], [12.79, -6.76, 21.79], [1.25, -2.55, 22.99], [6.49, -2.48, 22.59], [11.62, -2.32, 22.66], [3.7, -6.8, 22.83], [9.06, -6.65, 22.62], [14.03, -6.82, 22.89], [3.99, -3.16, 22.41], [9.15, -2.93, 22.92], [13.97, -3.56, 22.31], [6.5, -6.99, 22.83], [11.67, -7.21, 22.92], [1.38, -7.52, 21.98], [3.22, -6.8, 2.18], [4.73, -4.68, 2.13], [3.2, -2.57, 2.15], [4.7, -0.46, 2.07], [6.19, -6.8, 2.15], [7.7, -4.67, 2.17], [6.18, -2.55, 2.18], [7.7, -0.46, 2.16], [9.19, -6.78, 2.21], [10.7, -4.69, 2.19], [9.18, -2.56, 2.19], [10.69, -0.43, 2.22], [12.18, -6.79, 2.19], [13.67, -4.66, 2.23], [12.2, -2.53, 2.24], [13.7, -0.45, 2.14], [0.2, -6.76, 2.2], [1.73, -4.7, 2.09], [0.22, -2.56, 2.19], [1.69, -0.43, 2.21], [3.2, -4.67, 4.27], [4.7, -2.56, 4.23], [3.2, -0.46, 4.27], [4.68, -6.79, 4.23], [6.19, -4.69, 4.27], [7.67, -2.55, 4.24], [6.18, -0.43, 4.27], [7.69, -6.79, 4.24], [9.19, -4.67, 4.3], [10.68, -2.55, 4.26], [9.18, -0.44, 4.29], [10.69, -6.78, 4.26], [12.18, -4.67, 4.32], [13.7, -2.54, 4.28], [12.2, -0.44, 4.31], [13.68, -6.78, 4.25], [0.22, -4.68, 4.32], [1.7, -2.56, 4.24], [0.2, -0.43, 4.31], [1.72, -6.78, 4.25], [3.19, -2.56, 6.35], [4.68, -0.44, 6.38], [3.2, -6.8, 6.35], [4.69, -4.68, 6.4], [6.2, -2.57, 6.34], [7.68, -0.44, 6.4], [6.18, -6.79, 6.35], [7.71, -4.68, 6.4], [9.18, -2.56, 6.36], [10.67, -0.44, 6.38], [9.19, -6.8, 6.36], [10.67, -4.68, 6.41], [12.18, -2.55, 6.38], [13.69, -0.44, 6.44], [12.18, -6.81, 6.38], [13.69, -4.67, 6.42], [0.21, -2.54, 6.41], [1.7, -0.44, 6.43], [0.21, -6.81, 6.4], [1.71, -4.67, 6.42], [3.18, -0.45, 8.44], [4.67, -6.8, 8.52], [3.23, -4.68, 8.44], [4.73, -2.55, 8.44], [6.18, -0.44, 8.42], [7.69, -6.78, 8.46], [6.21, -4.67, 8.44], [7.7, -2.57, 8.52], [9.18, -0.46, 8.44], [10.68, -6.8, 8.49], [9.22, -4.68, 8.47], [10.68, -2.55, 8.5], [12.19, -0.46, 8.49], [13.69, -6.69, 8.51], [12.16, -4.68, 8.44], [13.67, -2.62, 8.58], [0.13, -0.44, 8.64], [1.73, -6.78, 8.51], [0.21, -4.66, 8.48], [1.67, -2.56, 8.55], [3.23, -6.73, 10.6], [4.77, -4.64, 10.63], [3.26, -2.64, 10.44], [4.63, -0.58, 11.2], [6.18, -6.8, 10.5], [10.39, -6.63, 12.61], [6.2, -2.53, 10.53], [7.64, -8.87, 10.59], [9.2, -6.83, 10.48], [7.76, -4.85, 11.16], [9.18, -2.6, 10.55], [10.37, -0.58, 11.39], [12.06, -7.05, 10.59], [13.97, -6.14, 12.93], [12.09, -2.38, 10.59], [14.51, -8.92, 11.7], [0.29, -6.72, 10.55], [1.76, -4.73, 11.23], [0.22, -2.67, 10.64], [2.13, -2.35, 12.61], [1.91, -4.15, 13.03], [7.46, -4.31, 13.02], [12.78, -4.76, 13.86], [4.66, -8.51, 13.05], [10.12, -8.44, 13.14], [13.93, -8.1, 13.22], [2.87, -1.76, 14.05], [8.11, -1.59, 13.86], [12.97, -1.93, 13.95], [5.47, -5.86, 13.94], [10.48, -5.98, 14.19], [0.28, -5.94, 14.07], [3.86, -0.57, 14.41], [9.13, -8.95, 14.38], [13.6, -0.58, 14.55], [6.55, -4.75, 14.35], [11.49, -4.96, 14.87], [1.29, -4.77, 14.44], [0.51, -3.5, 15.08], [5.8, -3.42, 14.88], [10.74, -3.57, 15.17], [3.07, -7.76, 15.0], [8.29, -7.69, 14.92], [12.68, -8.04, 15.41], [5.0, -1.01, 15.48], [10.05, -1.06, 15.57], [-0.1, -1.0, 15.49], [7.57, -5.25, 15.5], [12.15, -5.54, 16.23], [2.43, -5.28, 15.48], [0.41, -2.37, 16.22], [5.51, -2.41, 16.11], [10.49, -2.43, 16.29], [2.92, -6.66, 16.18], [8.05, -6.65, 16.13], [12.74, -6.99, 16.64], [1.85, -2.13, 16.9], [6.87, -2.16, 16.94], [11.86, -2.16, 17.08], [4.36, -6.45, 16.89], [9.42, -6.44, 16.98], [14.24, -6.77, 17.14], [4.36, -2.99, 17.08], [9.37, -2.9, 17.35], [14.34, -2.88, 17.36], [6.9, -7.21, 17.11], [11.76, -7.52, 17.8], [1.86, -7.18, 17.29], [2.99, -2.72, 17.89], [7.91, -2.75, 18.02], [12.95, -2.68, 18.14], [5.49, -7.03, 17.88], [10.29, -6.97, 18.22], [0.51, -7.02, 18.15], [2.53, -4.13, 18.53], [7.46, -4.2, 18.55], [12.44, -4.03, 18.87], [5.1, -8.47, 18.48], [9.55, -8.23, 18.87], [0.18, -8.35, 19.01], [3.18, -1.66, 19.07], [7.96, -1.77, 19.32], [13.11, -1.54, 19.27], [5.66, -6.0, 19.12], [10.47, -5.78, 19.29], [0.61, -5.77, 19.17], [4.17, -9.01, 19.69], [8.74, -9.01, 20.0], [14.06, -8.97, 20.03], [6.53, -4.81, 19.73], [11.45, -4.69, 19.96], [1.66, -4.7, 19.77], [0.86, -3.48, 20.44], [5.58, -3.68, 20.34], [10.48, -3.58, 20.64], [3.37, -7.78, 20.3], [7.73, -8.0, 20.73], [13.08, -7.83, 20.64], [5.04, -1.21, 20.87], [9.8, -1.09, 21.11], [-0.18, -1.25, 21.25], [7.48, -5.37, 20.92], [12.34, -5.39, 21.11], [2.59, -5.4, 20.88], [13.54, -4.71, 10.9], [4.98, -6.79, 12.6], [7.7, -2.57, 12.54], [1.88, -8.9, 10.92], [12.91, -3.26, 12.82], [10.85, -4.66, 10.94], [13.46, 0.03, 10.03]]}, "run_times": ["search for forms and paths on the learned potential PET-MAD (229 atoms): 9,558 s on 16 vCPUs (Intel Xeon).", "r²SCAN relaxations of forms, paths and saddles in the DFT code, 42 runs (229 atoms): 361 to 5,208 s each on 16 vCPUs (AMD EPYC, AMD EPYC 9755, Intel Xeon).", "search for forms and paths on the learned potential PET-MAD, 12 runs (129 to 229 atoms): 4 to 1,174 s each on 8 vCPUs (AMD EPYC, Intel Xeon).", "r²SCAN single point, with a search for lower electronic states, in the DFT code, 29 runs (129 to 433 atoms): 38 to 125 s each on one H100.", "PBEsol stresses of the perfect crystal, for its lattice, in the DFT code (2 atoms): 8 s on 16 vCPUs (AMD EPYC).", "PBEsol single point, with a search for lower electronic states, in the DFT code, 7 runs (129 to 229 atoms): 21 to 39 s each on one H100.", "RPBE stresses of the perfect crystal, for its lattice, in the DFT code (2 atoms): 8 s on 16 vCPUs (AMD EPYC).", "RPBE single point, with a search for lower electronic states, in the DFT code, 7 runs (129 to 229 atoms): 24 to 44 s each on one H100.", "r²SCAN relaxations of forms, paths and saddles in the DFT code, 3 runs (129 atoms): 896 to 2,628 s each on 8 vCPUs (Intel Xeon).", "r²SCAN single point, with a search for lower electronic states, in the DFT code (128 atoms): 322 s on 16 vCPUs (AMD EPYC).", "PBEsol single point, with a search for lower electronic states, in the DFT code (128 atoms): 115 s on 16 vCPUs (AMD EPYC).", "RPBE single point, with a search for lower electronic states, in the DFT code (128 atoms): 113 s on 16 vCPUs (AMD EPYC).", "r²SCAN relaxation (129 atoms): 217 s on 8 vCPUs (AMD EPYC).", "r²SCAN relaxation, 2 runs (433 atoms): 28 to 35 s each on one H100."]}